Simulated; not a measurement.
{"step": "CHCC* → CH* + C2*", "face": "ScSi(010)", "method": "r²SCAN+rVV10 single points in two plane-wave PAW programs, our DFT code and VASP 6.6.1 (at 600 eV, mostly on its GW or hard potentials, with real-space projectors and from a rough start in RPBE), on a saddle and the minima on its two sides, as rev-vdW-DF2 made them from a learned potential's path. They share the slab of 64 atoms, the k-mesh and the smearing. Both values are without spin, so that they can be compared. rev-vdW-DF2 found no moment at the saddle, though r²SCAN may have a lower, magnetic state. The minima needn't be the lowest states of the reactants and products, and a star marks what is adsorbed. This tests the programs, and says nothing of the functional's own error.", "bonded": {"before": "C to 3 Sc and 1 Si; C to 2 Sc (×2)", "top": "C to 2 Sc and 1 Si (×3)", "after": "C to 2 Sc and 1 Si (×3)"}, "top_above_the_minimum_before_it_eV": {"our DFT code": 1.05, "VASP": 1.05, "difference": "0.000 eV, 0.0% of their mean size"}, "top_above_the_minimum_after_it_eV": {"our DFT code": 1.045, "VASP": 1.047, "difference": "0.002 eV, 0.2% of their mean size"}, "run_times": ["r²SCAN+rVV10 single point on a slab in our DFT code, with a search for lower electronic states, 3 runs (68 atoms): 89 to 163 s each on 16 vCPUs (AMD EPYC, Intel Xeon)."]}